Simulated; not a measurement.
{"material": "Fm-3m LiBr(100) on P4₂/nmc ZrO₂(100)", "family": "junctions of semiconductors and insulators", "design": {"substrate": "ZrO2 P4_2/nmc", "film": "LiBr", "fit": 1}, "method": "One abrupt interface between two stoichiometric slabs in vacuum, at 0 K, with the film strained to the substrate. Indices are on the axes of each space group's standard setting. Each crystal was relaxed beforehand in r²SCAN+rVV10 in VASP. The learned potential PET-MAD ranked its faces and endings, and with D3 chose the arrangement, and but for magnetic metals and some other magnets set the film's thinning and inner displacements and each slab's far face, which DFT holds as they are. r²SCAN+rVV10 in our DFT code (PAW, 480 eV, dipole correction) relaxed up to 6 Å on each side of the interface, and the same atoms of each slab alone, for up to three pairs of endings. The values are those of the pair with the highest work of separation less the cost of its two cuts, which is the potential's less what the bare slabs gain in DFT. Band edges are those of the unstrained bulk crystals in HSE06, plus any spin–orbit shift from r²SCAN in VASP, lined up by the atoms' potentials in each slab's middle, and followed to the interface along any field there.", "check_against_measurements": {"summary": "The valence offsets were compared with published measurements on 103 pairs, whatever face was measured, and the conduction offsets on 40, many of them derived from measured gaps. They were 0.91 and 0.93 eV off (root mean square). Half of the valence offsets were within 0.38 eV, but 19 missed by over 1 eV, and the worst by 3.9 eV. Sorted afterwards, those with a face that is said to be made neutral by a partly filled plane, or with a warning of a field, did no better than predicting no change, and those with a gap of over 6 eV were about 1.2 eV off. The work and the dipole are unchecked. About a fifth of the library was added after this comparison: most of its magnets, ordered alloys and semimetals, every crystal of over 24 atoms, and those with Pr, Nd or a noble gas.", "properties": {"valence offset": {"bar": "missed, with a mean error in a change of 0.92 eV, against a bar of 0.35 and 1.76 for predicting no change", "least_change_taken_as_resolved": "0.95 eV"}, "conduction offset": {"bar": "missed, with a mean error in a change of 0.70 eV, against a bar of 0.35 and 1.42 for predicting no change", "least_change_taken_as_resolved": "0.95 eV"}}}, "known_limit": "Our DFT code often warns that a k-mesh, which is shifted off Γ, lacks the crystal's symmetry. For 107 bulk crystals with that warning, the HSE06 gaps were within 0.1 eV of VASP's. Its effect on the slabs is untested.", "warnings": ["Nothing tests how far the two crystals would react in time, or whether this interface could be grown. Other faces, endings or oxygen contents can give very different values."], "caution": "Some of these results are doubtful; see the notes after them.", "substrate": {"formula": "ZrO2", "space_group": "P4_2/nmc", "lattice_lengths_A": [3.596, 3.596, 5.201], "face": "(100)", "cells_in_the_ending": 1, "outer_planes_before_relaxing": "ZrO₂, ZrO₂ at 1.8 Å", "on_the_relaxed_bare_face": "each element's outermost atom lies at a depth of 0.0 Å for O and 0.3 Å for Zr", "hse06_gap_eV": 5.69, "r2scan_rvv10_gap_without_spin_orbit_coupling_eV": 4.58, "spin_orbit_coupling_included": true, "bare_ionisation_energy_eV": 7.11, "bare_electron_affinity_eV": 1.42}, "film": {"formula": "LiBr", "space_group": "Fm-3m", "lattice_lengths_A": [5.442, 5.442, 5.442], "face": "(100)", "cells_in_the_ending": 1, "outer_planes_before_relaxing": "LiBr, LiBr at 2.7 Å", "on_the_relaxed_bare_face": "each element's outermost atom lies at a depth of 0.0 Å for Br and 0.3 Å for Li", "note": "The lattice lengths are the unstrained crystal's, and the bare levels the strained film's.", "hse06_gap_eV": 6.13, "r2scan_rvv10_gap_without_spin_orbit_coupling_eV": 5.91, "spin_orbit_coupling_included": true, "bare_ionisation_energy_eV": 7.13, "bare_electron_affinity_eV": 0.99}, "fit": "4 cells of LiBr(100) on 3 of ZrO₂(100), with [001] along [001], in 56.1 Å² and 155 atoms; the film is strained by −0.9% and −4.4% in the plane and +2.1% along its normal", "values": {"valence_offset_eV": 0.22, "conduction_offset_eV": 0.66, "work_of_separation_J_per_m2": 0.57, "shortest_distance_across_A": 1.88, "interface_dipole_eV": 0.24, "alignment": "staggered (type II), with the lower conduction edge in ZrO₂ and the higher valence edge in LiBr"}, "standard_errors": {}, "definitions": {"valence_offset_eV": "The film's valence edge less the substrate's.", "conduction_offset_eV": "The film's conduction edge less the substrate's.", "work_of_separation_J_per_m2": "The energy to part the interface into two relaxed slabs, with the film still strained.", "shortest_distance_across_A": "The shortest distance between an atom of the substrate and one of the film.", "interface_dipole_eV": "How far joining raises the film's levels against the substrate's, from where a common vacuum level puts them."}, "search": ["the learned potential PET-MAD, with D3's dispersion, relaxed 32 placings, and has a work of separation of 0.65 J/m² for this one", "ZrO₂ ends, before relaxing and in one cell of its face, in ZrO₂, ZrO₂ at 1.8 Å", "LiBr ends, before relaxing and in one cell of its face, in LiBr, LiBr at 2.7 Å"], "other_endings": [], "bonding": "shortest distance across 1.88 Å (Li–O, the film's atom first); contacts within 1.17 times their covalent radii and 0.7 Å of both atoms' shortest: Li–O 3.6 per nm² at 1.88–1.92 Å, Br–Zr 3.6 per nm² at 2.98–3.01 Å", "structure": {"cell_A": [[0.0, 5.201, 0.0], [-10.788, 0.0, 0.0], [0.0, 0.0, 51.2]], "symbols": "Zr O O Zr O O Zr O O Zr O O Zr O O Zr O O Zr O O Zr O O Zr O O Zr O O Zr O O Zr O O Zr O O Zr O O Zr O O Zr O O Zr O O Zr O O Zr O O Zr O O Zr O O Zr O O Zr O O Zr O O Zr O O Zr O O Zr O O Zr O O Zr O O Zr O O Zr O O Zr O O Zr O O Li Br Li Br Li Br Li Br Li Br Li Br Li Br Li Br Li Br Li Br Li Br Li Br Li Br Li Br Li Br Li Br Li Br Li Br Li Br Li Br Li Br Li Br Li Br Li Br Li Br Li Br Li Br Li Br", "substrate_atoms": 99, "positions_from_the_learned_potential_A": [[-7.19, 2.11, 7.0], [-5.39, 0.98, 6.66], [-5.39, 3.43, 6.71], [-5.39, 4.76, 8.26], [-7.19, 0.75, 8.52], [-7.19, 3.39, 8.55], [-7.19, 2.55, 10.49], [-5.39, 1.6, 10.48], [-5.4, 4.19, 10.33], [-5.39, 0.0, 12.17], [-7.19, 1.04, 12.17], [-7.19, 3.64, 12.17], [-7.19, 2.6, 13.97], [-5.39, 1.56, 13.97], [-5.39, 4.16, 13.97], [-5.39, 0.0, 15.77], [-7.19, 1.04, 15.77], [-7.19, 3.64, 15.77], [-7.19, 2.6, 17.56], [-5.39, 1.56, 17.56], [-5.39, 4.16, 17.56], [-5.39, 0.0, 19.36], [-7.19, 1.04, 19.36], [-7.19, 3.64, 19.36], [-7.2, 2.54, 21.06], [-5.38, 1.58, 21.1], [-5.37, 4.19, 21.17], [-5.39, 4.94, 23.13], [-7.19, 0.89, 22.95], [-7.17, 3.51, 22.89], [-7.22, 2.29, 24.49], [-5.41, 1.16, 24.83], [-5.47, 3.7, 24.77], [-3.6, 2.11, 7.0], [-1.8, 0.98, 6.66], [-1.8, 3.43, 6.71], [-1.8, 4.76, 8.26], [-3.59, 0.75, 8.52], [-3.6, 3.39, 8.55], [-3.59, 2.55, 10.49], [-1.8, 1.6, 10.48], [-1.8, 4.19, 10.33], [-1.8, 0.0, 12.17], [-3.6, 1.04, 12.17], [-3.6, 3.64, 12.17], [-3.6, 2.6, 13.97], [-1.8, 1.56, 13.97], [-1.8, 4.16, 13.97], [-1.8, 0.0, 15.77], [-3.6, 1.04, 15.77], [-3.6, 3.64, 15.77], [-3.6, 2.6, 17.56], [-1.8, 1.56, 17.56], [-1.8, 4.16, 17.56], [-1.8, 0.0, 19.36], [-3.6, 1.04, 19.36], [-3.6, 3.64, 19.36], [-3.58, 2.57, 21.09], [-1.8, 1.6, 21.07], [-1.81, 4.2, 21.2], [-1.8, 4.91, 23.24], [-3.58, 0.87, 23.04], [-3.62, 3.49, 22.98], [-3.55, 2.29, 24.62], [-1.79, 1.17, 24.84], [-1.82, 3.63, 24.81], [-0.0, 2.11, 7.0], [-8.99, 0.98, 6.66], [-8.99, 3.43, 6.71], [-8.99, 4.76, 8.26], [-10.79, 0.75, 8.52], [-0.0, 3.39, 8.55], [-10.78, 2.55, 10.49], [-8.99, 1.6, 10.48], [-8.99, 4.19, 10.33], [-8.99, 0.0, 12.17], [0.0, 1.04, 12.17], [0.0, 3.64, 12.17], [0.0, 2.6, 13.97], [-8.99, 1.56, 13.97], [-8.99, 4.16, 13.97], [-8.99, 0.0, 15.77], [0.0, 1.04, 15.77], [0.0, 3.64, 15.77], [0.0, 2.6, 17.56], [-8.99, 1.56, 17.56], [-8.99, 4.16, 17.56], [-8.99, 0.0, 19.36], [0.0, 1.04, 19.36], [0.0, 3.64, 19.36], [-0.01, 2.57, 21.08], [-9.0, 1.6, 21.08], [-9.01, 4.19, 21.17], [-9.0, 4.91, 23.18], [-0.01, 0.87, 23.02], [-0.01, 3.49, 22.99], [-10.76, 2.27, 24.61], [-8.97, 1.15, 24.76], [-8.92, 3.63, 24.73], [-9.84, 5.16, 44.29], [-1.75, 5.16, 44.54], [-1.75, 5.17, 41.82], [-9.84, 5.17, 41.7], [-1.75, 2.57, 38.98], [-1.75, 5.17, 38.98], [-1.75, 5.17, 36.2], [-1.75, 2.57, 36.2], [-1.75, 2.57, 33.42], [-1.75, 5.17, 33.42], [-1.86, 5.17, 30.49], [-1.74, 2.56, 30.72], [-1.8, 2.59, 28.14], [-1.75, 5.16, 27.98], [-4.44, 5.16, 44.29], [-7.14, 5.16, 44.54], [-7.14, 5.17, 41.82], [-4.45, 5.17, 41.7], [-7.14, 2.57, 38.98], [-7.14, 5.17, 38.98], [-7.14, 5.17, 36.2], [-7.14, 2.57, 36.2], [-7.14, 2.57, 33.42], [-7.14, 5.17, 33.42], [-7.1, 5.17, 30.68], [-7.16, 2.57, 30.62], [-6.74, 2.58, 28.18], [-7.29, 0.01, 27.64], [-1.75, 2.56, 44.29], [-4.44, 2.56, 44.54], [-4.44, 2.57, 41.82], [-1.75, 2.57, 41.7], [-4.45, 5.17, 38.98], [-4.45, 2.57, 38.98], [-4.45, 2.57, 36.2], [-4.45, 5.17, 36.2], [-4.45, 5.17, 33.42], [-4.45, 2.57, 33.42], [-4.38, 2.56, 30.84], [-4.5, 5.16, 30.64], [-5.29, 4.97, 26.16], [-4.25, 2.56, 27.44], [-7.14, 2.56, 44.29], [-9.84, 2.56, 44.54], [-9.84, 2.57, 41.82], [-7.15, 2.57, 41.7], [-9.84, 5.17, 38.98], [-9.84, 2.57, 38.98], [-9.84, 2.57, 36.2], [-9.84, 5.17, 36.2], [-9.84, 5.17, 33.42], [-9.84, 2.57, 33.42], [-9.89, 2.56, 30.83], [-9.79, 5.16, 30.58], [-10.01, 5.14, 27.91], [-10.11, 2.53, 27.45]], "relaxed_positions_A": [[-7.19, 2.11, 7.0], [-5.39, 0.98, 6.66], [-5.39, 3.43, 6.71], [-5.39, 4.76, 8.26], [-7.19, 0.75, 8.52], [-7.19, 3.39, 8.55], [-7.19, 2.55, 10.49], [-5.39, 1.6, 10.48], [-5.4, 4.19, 10.33], [-5.39, 0.0, 12.17], [-7.19, 1.04, 12.17], [-7.19, 3.64, 12.17], [-7.19, 2.6, 13.97], [-5.39, 1.56, 13.97], [-5.39, 4.16, 13.97], [-5.39, 0.0, 15.77], [-7.19, 1.04, 15.77], [-7.19, 3.64, 15.77], [-7.19, 2.6, 17.56], [-5.39, 1.56, 17.56], [-5.39, 4.16, 17.56], [-5.39, 0.0, 19.36], [-7.19, 1.04, 19.36], [-7.19, 3.64, 19.36], [-7.2, 2.54, 21.06], [-5.38, 1.58, 21.1], [-5.37, 4.18, 21.17], [-5.39, 4.92, 23.14], [-7.18, 0.89, 22.94], [-7.17, 3.52, 22.9], [-7.22, 2.27, 24.48], [-5.42, 1.12, 24.84], [-5.47, 3.67, 24.79], [-3.6, 2.11, 7.0], [-1.8, 0.98, 6.66], [-1.8, 3.43, 6.71], [-1.8, 4.76, 8.26], [-3.59, 0.75, 8.52], [-3.6, 3.39, 8.55], [-3.59, 2.55, 10.49], [-1.8, 1.6, 10.48], [-1.8, 4.19, 10.33], [-1.8, 0.0, 12.17], [-3.6, 1.04, 12.17], [-3.6, 3.64, 12.17], [-3.6, 2.6, 13.97], [-1.8, 1.56, 13.97], [-1.8, 4.16, 13.97], [-1.8, 0.0, 15.77], [-3.6, 1.04, 15.77], [-3.6, 3.64, 15.77], [-3.6, 2.6, 17.56], [-1.8, 1.56, 17.56], [-1.8, 4.16, 17.56], [-1.8, 0.0, 19.36], [-3.6, 1.04, 19.36], [-3.6, 3.64, 19.36], [-3.59, 2.57, 21.08], [-1.8, 1.6, 21.07], [-1.81, 4.19, 21.21], [-1.8, 4.89, 23.24], [-3.59, 0.88, 23.03], [-3.62, 3.5, 22.99], [-3.55, 2.27, 24.6], [-1.79, 1.14, 24.84], [-1.82, 3.6, 24.81], [-0.0, 2.11, 7.0], [-8.99, 0.98, 6.66], [-8.99, 3.43, 6.71], [-8.99, 4.76, 8.26], [-10.79, 0.75, 8.52], [-0.0, 3.39, 8.55], [-10.78, 2.55, 10.49], [-8.99, 1.6, 10.48], [-8.99, 4.19, 10.33], [-8.99, 0.0, 12.17], [0.0, 1.04, 12.17], [0.0, 3.64, 12.17], [0.0, 2.6, 13.97], [-8.99, 1.56, 13.97], [-8.99, 4.16, 13.97], [-8.99, 0.0, 15.77], [0.0, 1.04, 15.77], [0.0, 3.64, 15.77], [0.0, 2.6, 17.56], [-8.99, 1.56, 17.56], [-8.99, 4.16, 17.56], [-8.99, 0.0, 19.36], [0.0, 1.04, 19.36], [0.0, 3.64, 19.36], [-0.01, 2.57, 21.09], [-9.0, 1.59, 21.08], [-9.01, 4.18, 21.18], [-9.0, 4.9, 23.18], [-0.01, 0.87, 23.01], [-0.0, 3.5, 22.99], [-10.77, 2.25, 24.59], [-8.97, 1.12, 24.77], [-8.93, 3.6, 24.73], [-9.82, 5.14, 44.36], [-1.73, 5.13, 44.61], [-1.73, 5.15, 41.89], [-9.82, 5.14, 41.77], [-1.73, 2.54, 39.05], [-1.73, 5.14, 39.05], [-1.73, 5.14, 36.27], [-1.73, 2.54, 36.27], [-1.73, 2.54, 33.49], [-1.73, 5.14, 33.49], [-1.82, 5.14, 30.49], [-1.72, 2.54, 30.76], [-1.77, 2.55, 28.13], [-1.72, 5.13, 27.98], [-4.42, 5.14, 44.36], [-7.12, 5.13, 44.61], [-7.12, 5.15, 41.89], [-4.43, 5.14, 41.77], [-7.13, 2.54, 39.05], [-7.13, 5.14, 39.05], [-7.13, 5.14, 36.27], [-7.13, 2.54, 36.27], [-7.13, 2.54, 33.49], [-7.13, 5.14, 33.49], [-7.09, 5.15, 30.6], [-7.13, 2.55, 30.68], [-6.73, 2.54, 28.23], [-7.25, -0.05, 27.78], [-1.73, 2.54, 44.36], [-4.42, 2.53, 44.61], [-4.42, 2.55, 41.89], [-1.73, 2.54, 41.77], [-4.43, 5.14, 39.05], [-4.43, 2.54, 39.05], [-4.43, 2.54, 36.27], [-4.43, 5.14, 36.27], [-4.43, 5.14, 33.49], [-4.43, 2.54, 33.49], [-4.36, 2.54, 30.87], [-4.47, 5.14, 30.71], [-5.31, 4.94, 26.17], [-4.26, 2.54, 27.48], [-7.12, 2.54, 44.36], [-9.82, 2.53, 44.61], [-9.82, 2.55, 41.89], [-7.13, 2.54, 41.77], [-9.82, 5.14, 39.05], [-9.82, 2.54, 39.05], [-9.82, 2.54, 36.27], [-9.82, 5.14, 36.27], [-9.82, 5.14, 33.49], [-9.82, 2.54, 33.49], [-9.87, 2.53, 30.84], [-9.78, 5.14, 30.64], [-9.96, 5.1, 27.88], [-10.05, 2.5, 27.5]], "largest_force_eV_per_A": 0.067}, "notes_on_the_results": {"warnings": ["The joined cell has rearranged, moving an atom of Li in LiBr by 2.0 Å, and another search could end elsewhere."]}, "run_times": ["structure search with the learned potential PET-MAD and D3 (155 atoms): 429 s on 16 vCPUs (AMD EPYC).", "r²SCAN+rVV10 potentials and edges of a bulk crystal in our DFT code, 2 runs (2 to 6 atoms): 4 to 5 s each on 16 vCPUs (AMD EPYC).", "HSE06 band edges of a bulk crystal in our DFT code, 2 runs (2 to 6 atoms): 5 to 6 s each on 16 vCPUs (AMD EPYC).", "r²SCAN+rVV10 relaxation of a slab in our DFT code, 3 runs (56 to 155 atoms): 20 to 589 s each on 16 vCPUs (AMD EPYC, Intel Xeon).", "r²SCAN+rVV10 single point of a slab in our DFT code, 3 runs (56 to 155 atoms): 11 to 107 s each on 16 vCPUs (AMD EPYC, Intel Xeon)."]}